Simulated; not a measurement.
{"formula": "Ag3Sb2F18", "space_group": "P2_1/c", "property": "Bader charges", "method": {"name": "r²SCAN+rVV10, with Bader's analysis of the density", "program": "our DFT code", "known_error": "In our tests on over 100 crystals, our DFT code's and VASP's mean charges of an element differed by 0.01 e in the median, and by about 0.3 e at most, in perchlorates, where our DFT code's match a calculation with all the electrons."}, "notes": ["Sites are numbered by element in the order of the structure's list, and are given only where an element's atoms differ by 0.05 e or more.", "A Bader charge is not an oxidation state: in a salt it's usually smaller, and in an alloy it also counts how the atoms share the space.", "Our own script averages the atoms' charges, and gives any maximum of the density on a bond between two like atoms of a non-metal or metalloid to those atoms.", "The values leave out spin–orbit coupling.", "The remaining notes are on the crystal's structure and ground state.", "Without a U, the gap in r²SCAN+rVV10 of a compound with moments on an open d shell can be several times too narrow.", "r²SCAN+rVV10 can choose the wrong magnetic order, or give one to a crystal that really has none."], "structure": {"cell": {"a": 8.691, "b": 8.309, "c": 9.967, "beta": 120.62}, "sites": [["Ag", "2a", 0, 0, 0], ["Ag", "4e", 0.1766, 0.1686, 0.3694], ["Sb", "4e", 0.3569, 0.6307, 0.2184], ["F", "4e", 0.1066, 0.2103, 0.6889], ["F", "4e", 0.1443, 0.5215, 0.7437], ["F", "4e", 0.1558, 0.6337, 0.2444], ["F", "4e", 0.1945, 0.1365, 0.9865], ["F", "4e", 0.2116, 0.0222, 0.5435], ["F", "4e", 0.2395, 0.7082, 0.5652], ["F", "4e", 0.4461, 0.0486, 0.8481], ["F", "4e", 0.4646, 0.1159, 0.3338], ["F", "4e", 0.4818, 0.7198, 0.8793]], "relaxed_in": "r²SCAN+rVV10", "starting_structure": "a guess, made by putting other elements into another crystal's structure, and relaxing or resizing it with learned potentials"}, "values": {"mean_charges_e": {"Ag": 1.51, "Sb": 3.4, "F": -0.63}, "charges_of_unlike_sites_e": {"Ag1": 1.37, "Ag2": 1.58, "F1": -0.47, "F2": -0.52, "F3": -0.71, "F4": -0.53, "F5": -0.66, "F6": -0.7, "F7": -0.68, "F8": -0.7, "F9": -0.7}, "mean_basin_volumes_Å3": {"Ag": 14.0, "Sb": 8.2, "F": 14.0}}, "ground_state": {"method": "r²SCAN+rVV10", "program": "our DFT code", "energy_above_hull_meV_per_atom": 0, "magnetic_order": "antiferromagnetic"}, "run_times": {"this_property": ["Our DFT code, r²SCAN+rVV10 single point with Bader charges (46 atoms, 72 k-points, spin-polarised): 3.0 min on 16 vCPUs (AMD EPYC)."]}}